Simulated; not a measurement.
{"material": "Fm-3m VN(100) on F-43m CuBr(100)", "family": "metals on semiconductors and insulators", "design": {"substrate": "CuBr", "film": "VN", "fit": 1}, "method": "One abrupt interface between two stoichiometric slabs in vacuum, at 0 K, with the film strained to the substrate. Indices are on the axes of each space group's standard setting. Each crystal was relaxed beforehand in r²SCAN+rVV10 in VASP. The learned potential PET-MAD ranked its faces and endings, and with D3 chose the arrangement, and but for magnetic metals and some other magnets set the film's thinning and inner displacements and each slab's far face, which DFT holds as they are. r²SCAN+rVV10 in our DFT code (PAW, 480 eV, dipole correction) relaxed up to 6 Å on each side of the interface, and the same atoms of each slab alone, for up to three pairs of endings. The values are those of the pair with the highest work of separation less the cost of its two cuts, which is the potential's less what the bare slabs gain in DFT. Band edges are those of the unstrained bulk crystals in HSE06, plus any spin–orbit shift from r²SCAN in VASP, lined up by the atoms' potentials in each slab's middle, and followed to the interface along any field there.", "check_against_measurements": {"summary": "The barriers were compared with published measurements on 249 pairs, whatever face was measured and with a pair's two barriers related by its measured gap, and were 0.45 eV off for electrons and 0.53 for holes (root mean square), with the largest misses on wide gaps. Their differences between two substrates under one metal beat predicting none, though for electrons only narrowly without the gaps of over 5 eV, but those between two metals on one substrate didn't: they were 0.44 eV off against 0.38, though 70% of those measured at 0.2 eV or more had the right sign. The works were compared with those of 62 pairs, mostly from liquid drops on ceramics or glass and then raised by 28% (the median by which the solid metals' calculated surface energies exceed their liquids' measured surface tensions), and were 0.76 J/m² too high on average, most of all on nitrides, SiC and diamond, and their differences were worse than predicting none (1.04 against 0.54 J/m²). The dipole is unchecked. Where two metals' barriers were calculated to differ by 0.65 eV or more, the measured difference was typically a third of that, so a ranking of metals is the calculation's, and may not hold in real contacts. The 25 electron barriers that were calculated at 0.6 eV or less, with 1.5 eV or more for holes, were 0.5 eV too low on average. About a fifth of the library was added after this comparison: most of its magnets, ordered alloys and semimetals, every crystal of over 24 atoms, and those with Pr, Nd or a noble gas. Eleven electron barriers with those metals, seven of them Cr's, were then 0.77 eV off, or 0.43 without Cr on BN, which was 2.2 eV too low. Three more were stopped unfinished.", "properties": {"electron barrier": {"bar": "missed, with an error in a change of substrate of 0.63 eV, against a bar of 0.40 and 1.31 for predicting no change", "least_change_taken_as_resolved": "0.65 eV"}, "hole barrier": {"bar": "missed, with an error in a change of substrate of 0.80 eV, against a bar of 0.40 and 1.71 for predicting no change", "least_change_taken_as_resolved": "0.8 eV"}}, "failed": {"a barrier's change between two metals on one substrate": "an error of 0.44 eV, against a bar of 0.40 and 0.38 for predicting no change", "work of separation": "an error in a change of 1.04 J/m², against a bar of 0.45 and 0.54 for predicting no change"}}, "known_limit": "Against measurements of liquid metals on crystals with a gap, this method's works of separation did worse than predicting no change. They are those of ideal, clean faces, and can be many times the measured ones, above all on diamond, SiC and nitrides. Our DFT code often warns that a k-mesh, which is shifted off Γ, lacks the crystal's symmetry. For 107 bulk crystals with that warning, the HSE06 gaps were within 0.1 eV of VASP's. Its effect on the slabs is untested.", "warnings": ["CuBr's bare levels, and so the dipole, are those of its partly filled plane, and may be far from a real surface's.", "Nothing tests whether the two crystals would react, or whether this interface could be grown. Other faces, endings or oxygen contents can give very different values."], "caution": "Some of these results are doubtful; see the notes after them.", "substrate": {"formula": "CuBr", "space_group": "F-43m", "lattice_lengths_A": [5.624, 5.624, 5.624], "face": "(100)", "cells_in_the_ending": 2, "outer_planes_before_relaxing": "Cu, Br₂ at 1.4 Å, Cu₂ at 2.8 Å", "hse06_gap_eV": 2.19, "r2scan_rvv10_gap_without_spin_orbit_coupling_eV": 0.88, "spin_orbit_coupling_included": true, "bare_ionisation_energy_eV": 5.72, "bare_electron_affinity_eV": 3.53}, "film": {"formula": "VN", "space_group": "Fm-3m", "lattice_lengths_A": [4.099, 4.099, 4.099], "face": "(100)", "cells_in_the_ending": 1, "outer_planes_before_relaxing": "VN, VN at 2.0 Å", "note": "The lattice lengths are the unstrained crystal's, and the bare levels the strained film's.", "bare_work_function_eV": 3.81}, "fit": "4 cells of VN(100) on 2 of CuBr(100), with [01-1] along [001], in 31.6 Å² and 80 atoms; the film is strained by −3.0% and −3.0% in the plane and +2.0% along its normal", "values": {"electron_barrier_eV": 1.1, "hole_barrier_eV": 1.08, "work_of_separation_J_per_m2": 0.68, "shortest_distance_across_A": 1.91, "interface_dipole_eV": -0.82}, "standard_errors": {}, "definitions": {"electron_barrier_eV": "The substrate's conduction edge less the Fermi level.", "hole_barrier_eV": "The Fermi level less the substrate's valence edge.", "work_of_separation_J_per_m2": "The energy to part the interface into two relaxed slabs, with the film still strained.", "shortest_distance_across_A": "The shortest distance between an atom of the substrate and one of the film.", "interface_dipole_eV": "How far joining raises the film's levels against the substrate's, from where a common vacuum level puts them."}, "search": ["the learned potential PET-MAD, with D3's dispersion, relaxed 32 placings of 2 pairs of endings, and has a work of separation of 0.89 J/m² for this one", "CuBr(100) is made neutral by a partly filled outer plane, and ends, before relaxing and in 2 cells of its face, in Cu, Br₂ at 1.4 Å, Cu₂ at 2.8 Å", "VN ends, before relaxing and in one cell of its face, in VN, VN at 2.0 Å"], "other_endings": ["in the same DFT with CuBr ending in Br, Cu₂ at 1.4 Å, Br₂ at 2.8 Å, which ranks 0.55 J/m² behind: electron barrier 0.32 eV, hole barrier 1.87 eV, dipole −0.69 eV and work of separation 0.28 J/m² (its joined cell's furthest atom, of Cu, moved 1.02 Å; less sure, for charge in r²SCAN's own bands)"], "bonding": "shortest distance across 1.91 Å (N–Cu, the film's atom first); contacts within 1.17 times their covalent radii and 0.7 Å of both atoms' shortest: N–Cu 3.2 per nm² at 1.91 Å", "structure": {"cell_A": [[3.976, 3.976, 0.0], [-3.976, 3.976, 0.0], [0.0, 0.0, 48.0]], "symbols": "Cu Br Br Cu Cu Br Br Cu Cu Br Br Cu Cu Br Br Cu Cu Br Br Cu Cu Br Br Cu Cu Br Br Cu Cu Br Br Cu V N V N V N V N V N V N V N V N V N V N V N V N V N V N V N V N V N V N V N V N V N V N V N V N", "substrate_atoms": 32, "positions_from_the_learned_potential_A": [[-3.95, 3.95, 7.77], [1.78, 3.98, 7.3], [-1.72, 3.98, 7.28], [1.97, 1.98, 8.66], [1.96, 5.99, 8.66], [-0.01, 1.99, 10.2], [-0.01, 5.96, 10.2], [-3.98, 3.98, 11.6], [0.0, 3.98, 11.6], [1.99, 3.98, 13.01], [-1.99, 3.98, 13.01], [1.99, 1.99, 14.41], [-1.99, 1.99, 14.41], [0.0, 1.99, 15.82], [0.0, 5.96, 15.82], [-3.98, 3.98, 17.22], [0.0, 3.98, 17.22], [1.99, 3.98, 18.63], [-1.99, 3.98, 18.63], [-1.99, 5.96, 20.04], [-1.99, 1.99, 20.04], [-0.0, 1.99, 21.44], [-0.0, 5.96, 21.44], [-3.97, 3.98, 22.84], [0.01, 3.98, 22.84], [1.99, 3.98, 24.24], [-1.98, 3.98, 24.24], [-1.98, 5.96, 25.64], [-1.98, 1.99, 25.65], [0.01, 1.92, 27.03], [0.01, 6.04, 27.03], [0.02, 3.98, 28.21], [-1.96, 5.86, 40.44], [2.02, 3.88, 40.72], [0.03, 1.88, 38.63], [-1.96, 5.86, 38.47], [-1.96, 5.86, 36.42], [0.03, 1.89, 36.42], [0.11, 2.01, 34.47], [-1.91, 5.98, 34.3], [-1.88, 5.96, 32.12], [0.08, 1.98, 32.3], [0.0, 1.94, 30.29], [2.0, 2.01, 30.07], [0.02, 7.85, 40.44], [0.03, 1.89, 40.72], [2.02, 3.87, 38.63], [0.03, 7.85, 38.47], [0.03, 7.85, 36.42], [2.02, 3.87, 36.42], [1.92, 4.0, 34.47], [3.95, 3.98, 34.29], [3.94, 3.97, 32.13], [1.96, 3.97, 32.29], [2.07, 3.99, 30.33], [0.02, 0.02, 30.01], [0.02, 3.88, 40.44], [0.03, 5.87, 40.72], [-1.96, 3.87, 38.63], [0.03, 3.87, 38.47], [0.03, 3.87, 36.42], [-1.96, 3.87, 36.42], [-2.06, 4.01, 34.48], [-0.03, 3.98, 34.29], [-0.05, 3.96, 32.14], [-2.01, 3.97, 32.3], [-2.04, 3.99, 30.33], [0.01, 3.99, 30.11], [2.01, 5.86, 40.44], [-1.96, 3.88, 40.72], [0.03, 5.86, 38.63], [2.02, 5.86, 38.47], [2.02, 5.86, 36.42], [0.03, 5.86, 36.42], [0.11, 5.98, 34.47], [-1.91, 2.0, 34.3], [-1.88, 1.99, 32.12], [0.08, 5.95, 32.29], [0.0, 6.05, 30.28], [-1.98, 2.0, 30.08]], "relaxed_positions_A": [[-3.95, 3.95, 7.77], [1.78, 3.98, 7.3], [-1.72, 3.98, 7.28], [1.97, 1.98, 8.66], [1.96, 5.99, 8.66], [-0.01, 1.99, 10.2], [-0.01, 5.96, 10.2], [-3.98, 3.98, 11.6], [0.0, 3.98, 11.6], [1.99, 3.98, 13.01], [-1.99, 3.98, 13.01], [1.99, 1.99, 14.41], [-1.99, 1.99, 14.41], [0.0, 1.99, 15.82], [0.0, 5.96, 15.82], [-3.98, 3.98, 17.22], [0.0, 3.98, 17.22], [1.99, 3.98, 18.63], [-1.99, 3.98, 18.63], [-1.99, 5.96, 20.04], [-1.99, 1.99, 20.04], [0.0, 1.99, 21.44], [0.0, 5.96, 21.44], [-3.97, 3.98, 22.85], [0.0, 3.98, 22.84], [1.98, 3.98, 24.24], [-1.98, 3.98, 24.24], [-1.99, 5.97, 25.67], [-1.98, 1.99, 25.67], [0.0, 1.88, 27.04], [0.0, 6.09, 27.04], [0.0, 3.98, 28.12], [-1.99, 5.98, 40.45], [1.99, 3.99, 40.73], [0.01, 2.0, 38.65], [-1.98, 5.97, 38.48], [-1.98, 5.98, 36.43], [0.0, 2.0, 36.43], [0.01, 1.99, 34.48], [-1.98, 5.97, 34.27], [-1.98, 5.97, 32.09], [0.01, 1.99, 32.24], [0.01, 1.92, 30.25], [1.99, 2.0, 30.01], [0.0, 7.97, 40.45], [0.01, 2.0, 40.73], [1.99, 3.98, 38.65], [0.01, 7.96, 38.48], [0.0, 7.97, 36.43], [1.99, 3.99, 36.43], [2.0, 3.98, 34.48], [3.98, 3.98, 34.26], [3.98, 3.99, 32.07], [2.0, 3.99, 32.25], [2.07, 3.98, 30.29], [0.01, 0.01, 29.91], [0.0, 3.99, 40.45], [0.01, 5.98, 40.73], [-1.98, 3.98, 38.65], [0.01, 3.98, 38.48], [0.0, 3.99, 36.43], [-1.98, 3.99, 36.43], [-1.99, 3.98, 34.48], [0.0, 3.98, 34.27], [0.01, 3.99, 32.12], [-1.99, 3.99, 32.25], [-2.06, 3.98, 30.29], [0.0, 3.99, 30.03], [1.99, 5.98, 40.45], [-1.98, 3.99, 40.73], [0.01, 5.97, 38.65], [2.0, 5.97, 38.48], [1.99, 5.98, 36.43], [0.0, 5.98, 36.43], [0.01, 5.97, 34.48], [-1.98, 2.0, 34.27], [-1.98, 2.0, 32.09], [0.01, 5.98, 32.24], [0.01, 6.05, 30.25], [-1.98, 2.0, 30.01]], "largest_force_eV_per_A": 0.054}, "notes_on_the_results": {"warnings": ["Alone, the slab of CuBr has rearranged, moving an atom of Cu by 1.7 Å. Its bare levels are that slab's, and the work is measured against it."]}, "run_times": ["structure search with the learned potential PET-MAD and D3 (80 atoms): 170 s on 16 vCPUs (AMD EPYC).", "r²SCAN+rVV10 potentials and edges of a bulk crystal in our DFT code (2 atoms): 6 s on 16 vCPUs (AMD EPYC).", "HSE06 band edges of a bulk crystal in our DFT code (2 atoms): 6 s on 16 vCPUs (AMD EPYC).", "r²SCAN+rVV10 relaxation of a slab in our DFT code, 5 runs (32 to 80 atoms): 36 to 1,183 s each on 16 vCPUs (AMD EPYC, Intel Xeon).", "r²SCAN+rVV10 single point of a slab in our DFT code, 5 runs (32 to 80 atoms): 31 to 258 s each on 16 vCPUs (AMD EPYC, Intel Xeon)."]}